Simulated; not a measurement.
{"formula": "FrAuThTe3", "space_group": "Cmcm", "property": "Bader charges", "method": {"name": "r²SCAN+rVV10, with Bader's analysis of the density", "program": "our DFT code", "known_error": "In our tests on over 100 crystals, our DFT code's and VASP's mean charges of an element differed by 0.01 e in the median, and by about 0.3 e at most, in perchlorates, where our DFT code's match a calculation with all the electrons."}, "notes": ["Sites are numbered by element in the order of the structure's list, and are given only where an element's atoms differ by 0.05 e or more.", "A Bader charge is not an oxidation state: in a salt it's usually smaller, and in an alloy it also counts how the atoms share the space.", "Our own script averages the atoms' charges, and gives any maximum of the density on a bond between two like atoms of a non-metal or metalloid to those atoms.", "The values leave out spin–orbit coupling.", "The remaining notes are on the crystal's structure and ground state.", "Nearly all the compounds of Fr from which the hull is built are copies of like elements' compounds, so a missing competing phase is likelier than usual.", "The gap in r²SCAN+rVV10 is typically 20 to 30% too narrow, by our tests."], "structure": {"cell": {"a": 4.481, "b": 17.152, "c": 11.588}, "sites": [["Fr", "4c", 0, 0.2517, 0.25], ["Au", "4c", 0, 0.5344, 0.25], ["Th", "4a", 0, 0, 0], ["Te", "4c", 0, 0.9344, 0.25], ["Te", "8f", 0, 0.3758, 0.5513]], "relaxed_in": "r²SCAN+rVV10", "starting_structure": "a guess, made by putting other elements into another crystal's structure, with its cell estimated from like compounds, by learned potentials and a fit to DFT's volumes"}, "values": {"mean_charges_e": {"Fr": 0.78, "Au": -0.4, "Th": 2.05, "Te": -0.81}, "charges_of_unlike_sites_e": {"Te1": -0.69, "Te2": -0.87}, "mean_basin_volumes_Å3": {"Fr": 42.8, "Au": 26.9, "Th": 23.2, "Te": 43.2}}, "ground_state": {"method": "r²SCAN+rVV10", "program": "our DFT code", "energy_above_hull_meV_per_atom": 0, "magnetic_order": "none"}, "run_times": {"this_property": ["Our DFT code, r²SCAN+rVV10 single point with Bader charges (12 atoms, 120 k-points): 35 s on 16 vCPUs (Intel Xeon)."]}}